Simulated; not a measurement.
{"formula": "AgNb3Se6", "space_group": "P6_3/mcm", "property": "orbital make-up of the electronic states", "method": {"name": "r²SCAN, with Löwdin's projections of the states", "program": "our DFT code", "known_error": "In our tests on 61 crystals, our DFT code and VASP agreed within 0.05 eV on a centre and 1 point on a share nine times in ten, but another choice of orbitals often changes a share by 10 to 60% of itself, and typically moves a centre by 0.1 eV, or by 0.3 for an early metal's d and 0.7 for a metal's p."}, "notes": ["Our DFT code projects the states on free atoms' orbitals, made orthogonal by Löwdin's method, and our own script averages over energy, so counts and shares are approximate.", "A shell's centre is the mean energy of the middle 80% of its filled states, over all its element's atoms, and its marks are the means around their 10% and 90% points. Its count includes its share of the bonds, so a formally empty shell has one too.", "Energies are from the Fermi level, and states are counted down to −12 eV, or −17 for Nb 4d and Se 4p. A shell may have gaps between its marks, so its centre is a mean and needn't be a level. Weight in a distant band can pull a mark far out, and the centre too.", "Densities of states are of both spins, and are converged to about 5%, except beside narrow peaks and in dips. Those at the Fermi level are averaged over about 0.1 eV, so beside a steep edge they take in its tail.", "The rest of the states lies in shells that aren't named, such as most elements' outer s, or in no orbital, as between the atoms. Most metals' empty p shells aren't projected on, so their neighbours' counts and shares take in part of that weight.", "These states are calculated without spin–orbit coupling, which would split Se 4p."], "caution": "The crystal's structure or ground state is in some doubt; see the notes after the results.", "values": {"filled_shells": {"Ag 4d": {"electrons_per_atom": 9.8, "centre_eV": -3.96, "lower_mark_eV": -5.1, "upper_mark_eV": -2.3}, "Nb 4d": {"electrons_per_atom": 4.1, "centre_eV": -2.71, "lower_mark_eV": null, "upper_mark_eV": -0.3}, "Se 4p": {"electrons_per_atom": 4.4, "centre_eV": -3.26, "lower_mark_eV": -5.3, "upper_mark_eV": -1.3}}, "states_at_the_fermi_level_per_eV_per_atom": 0.51, "mean_states_per_eV_per_atom_in_ranges_from_the_fermi_level": {"−1.5 to 0 eV": 0.53, "−0.3 to 0 eV": 0.57, "0 to 0.3 eV": 0.45, "0 to 1.5 eV": 0.16}, "shares_at_the_fermi_level_percent": {"Nb 4d": 76, "Se 4p": 17, "Ag 4d": 2, "the rest": 5}, "states_at_the_fermi_level_per_eV_per_atom_of_its_element": {"Ag 4d": 0.1, "Nb 4d": 1.28, "Se 4p": 0.14}}, "structure": {"cell": {"a": 6.09, "c": 14.066}, "sites": [["Ag", "2b", 0, 0, 0], ["Nb", "2a", 0, 0, 0.25], ["Nb", "4c", "1/3", "2/3", 0.25], ["Se", "12k", 0.3394, 0, 0.1328]], "relaxed_in": "r²SCAN", "starting_structure": "a guess, made by putting other elements into another crystal's structure, and relaxing or resizing it with learned potentials"}, "ground_state": {"method": "r²SCAN", "program": "our DFT code", "energy_above_hull_meV_per_atom": 18, "magnetic_order": "antiferromagnetic"}, "notes_on_the_results": {"notes": ["Part of Nb 4d lies far down, among the s bands, which pull its lower mark down to −8.0 eV, so that isn't given as a value.", "Within 1.5 eV of the Fermi level the density of states, per eV and atom and averaged over about 0.1 eV, is highest (0.77) at −1.35 eV. Unaveraged, it is under 0.002, as in a gap or a very light band, from about +0.82 to +1.22 eV.", "The remaining notes are on the crystal's structure and ground state.", "Only some starts reach its moments, and DFT often gives such a metal moments that the real one lacks, so this one's may not be real.", "In its magnetic order, a distortion shifts atoms by up to 0.02 Å, which is averaged out in the structure that is given."]}, "run_times": {"this_property": ["Our DFT code, r²SCAN single point with density of states (40 atoms, 72 k-points, 385-point k-mesh for the density of states, spin-polarised): 7.9 min on 16 vCPUs (AMD EPYC)."]}}